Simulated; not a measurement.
{"series": "Competing phases: Ruddlesden–Popper Baₙ₊₁ZrₙO₃ₙ₊₁, stress-free", "what_changes": "n", "about": "These values are gathered from the members' own records, and the series may have further members that aren't given here. A pair of members is compared in the methods that have both. The methods disagree on it if two put it in opposite orders, each by more than any stated margin, and it's otherwise too close to tell if one is within that margin. Signs are counted likewise. A percentage is null where the mean size is within the margin. Agreement between methods doesn't show that they're right.", "quantities": [{"quantity": "its energy over the compounds into which it could split, in meV per formula unit", "methods_and_checks": ["DFT in VASP at 0 K, in small ordered cells, from structures that the learned potential PET-MAD proposed. Each functional has its own relaxations, but for HSE06, which is on the r²SCAN+rVV10 structures. For such cells it has no check against measurements."], "members": [{"member": "1", "r²SCAN+rVV10": -142.9, "PBEsol": -171.5, "LDA": -160.7, "HSE06": -175.0}, {"member": "2", "r²SCAN+rVV10": -173.9, "PBEsol": -202.8, "LDA": -188.8, "HSE06": -207.7}, {"member": "3", "r²SCAN+rVV10": -178.7, "PBEsol": -207.1, "LDA": -191.0, "HSE06": -207.7}, {"member": "4", "r²SCAN+rVV10": -179.3, "PBEsol": -207.2, "LDA": -190.8, "HSE06": -204.9}], "agreement": {"margin": 1.5, "all methods": {"on_each_member's_sign": {"agree": 4, "disagree": 0}, "on_each_pair's_order": {"agree": 3, "disagree": 1, "too_close_to_tell": 2}}, "PBEsol against r²SCAN+rVV10": {"on_each_member's_sign": {"agree": 4, "disagree": 0}, "on_each_pair's_order": {"agree": 5, "disagree": 0, "too_close_to_tell": 1}, "mean_difference": -28.4, "mean_absolute_difference_as_percent_of_the_mean_size": 16.9, "mean_absolute_difference_in_changes_between_members_as_percent_of_their_mean_size": 2.8}, "LDA against r²SCAN+rVV10": {"on_each_member's_sign": {"agree": 4, "disagree": 0}, "on_each_pair's_order": {"agree": 5, "disagree": 0, "too_close_to_tell": 1}, "mean_difference": -14.1, "mean_absolute_difference_as_percent_of_the_mean_size": 8.4, "mean_absolute_difference_in_changes_between_members_as_percent_of_their_mean_size": 18.9}, "HSE06 against r²SCAN+rVV10": {"on_each_member's_sign": {"agree": 4, "disagree": 0}, "on_each_pair's_order": {"agree": 3, "disagree": 1, "too_close_to_tell": 2}, "mean_difference": -30.1, "mean_absolute_difference_as_percent_of_the_mean_size": 17.9, "mean_absolute_difference_in_changes_between_members_as_percent_of_their_mean_size": 24.3}}}]}